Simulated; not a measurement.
{"property": "binding of a point defect to a dislocation", "host": "Ta", "host_structure": "bcc", "dislocation": "1/2⟨111⟩ screw dislocation", "burgers_vector": "1/2⟨111⟩, 2.84 Å long", "line": "⟨111⟩", "defect": "Al in place of Ta", "series": ["Substitutes for Ta, and its vacancy, at the 1/2⟨111⟩ screw dislocation in Ta, by defect", "Al in place of Ta at the dislocations of Ta, by dislocation", "Substitutional Al at the 1/2⟨111⟩ screw dislocation in bcc elements, by host"], "definition": "The defect's energy in the perfect crystal less that at its best place found at the core, each over the same cell without it, so that a positive value means attraction. The defect is defined by the atoms added and removed, and may take any shape.", "cell": "A periodic cell of 405 atoms, 8.5 Å long along the line, has two straight dislocations of opposite sign. Each lies 20 Å from the nearest other, and the cell was strained to cancel its mean normal stresses across the line, which leaves shear stresses of up to 0.2 GPa. One dislocation takes the defect.", "method": "Plane-wave PAW DFT in our DFT code, at 0 K, with no vibrations or spin–orbit coupling. Every run has a cutoff of 330 eV (the middle of its fade, and below the program's default for many elements), with our DFT code's larger frozen core for Ta, and Gaussian smearing of 0.25 eV. PBEsol relaxed the structures, at its own lattice. The values in r²SCAN and RPBE are single points on those, scaled to each one's own volume. Each supercell's energy follows our DFT code's search for lower electronic states, magnetic ones included. The reference is a perfect supercell of 216 atoms with the same length along the line. Forces are under 0.02 eV/Å, with the atoms over 11 Å across the line from the defect held, on a 1×1×2 k-mesh that is shifted by a quarter step. Half-shifted meshes of 2×2×7 and 3×3×7 in the two cells, run from the same moments with no new search, change PBEsol's binding by -0.02 eV, which is added to each method's value. They also decide between places within 0.08 eV.", "search": "At the core the learned potential PET-MAD made 29 relaxations, from unlike sites and from random leaps. DFT relaxed 5 structures: the lowest of those and some sites picked for their strain or bonding. The perfect crystal was searched likewise, with 1 in DFT.", "known_errors": "This kind of calculation narrowly missed its check against measurements. r²SCAN gave 9 of 13 bindings within a factor of 1.5 (median error 18%), while H in Al, N in Fe, O in Ta and Ag in Al were 36 to 70% too weak. Differences between like cases had 13 of 16 signs right, but a median error of 53%, where 50% was allowed. That covers only the hosts Al, Fe, Ni, Cu, Ag, Ta and W. In a test with embedded-atom potentials, this cell bound a vacancy 1% more strongly in W and 7% more strongly in Fe than a cell over twice as wide. In 5 DFT repeats, a line at least half as long again changed the binding by 0.015 eV (3%) on average. In 11 random cases, a search twice as wide and from another seed changed none by over 0.03 eV (3%). On nine bindings in Al, Cu, Mo and W, eight of them in smaller cells, r²SCAN in VASP differed by 0.012 eV (2%) on average, and by at most 0.035 eV (9%). On 27 in Al, Nb and Ta it differed by 0.029 eV (4%) on average, and most for Fe, whose moments differed too: by 0.12 eV (14%) in Ta, and by 0.23 eV in Nb, where our DFT code found no binding. In 58 tests of r²SCAN, PBEsol and RPBE on small cells, these settings gave forces within 0.5% of those at 600 eV with the default cores.", "binding_energy_eV": {"PBEsol": 0.25, "r²SCAN": 0.27, "RPBE": 0.27}, "agreement": "All find attraction. They span 0.02 eV, or 8% of their mean size.", "by_place": {"about": "PBEsol's binding at each unlike place that it relaxed, on the relaxations' mesh, plus the finer meshes' change of the best place's binding. So the other rows can be 0.1 eV off.", "columns": ["x from the core's middle (Å)", "y", "the clean site's volume (% over the crystal's)", "nearest atoms", "binding (eV)"], "rows": [[2.6, 1.5, 0.6, "12 Ta at 2.76–3.24 Å", 0.25], [-0.4, 1.5, 2.5, "12 Ta at 2.75–3.24 Å", 0.15], [-1.6, -1.0, 2.4, "12 Ta at 2.76–3.38 Å", 0.08], [-9.6, -10.2, 0.1, "14 Ta at 2.85–3.30 Å", -0.02, "between the dislocations"], [-1.5, -5.6, -0.3, "13 Ta at 2.80–3.34 Å", -0.03]]}, "structures_in_PBEsol": {"about": "Of the main states. Atoms are given in Å from the guest, with z along the line, and at the core y normal to {110}. The crystal's nearest neighbours are 2.84 Å apart. A Löwdin charge depends on its basis, and suits only a comparison of the two places.", "clean_core": {"atoms_unlike_the_crystal's_by_common_neighbour_analysis_in_2.84_ang_of_line": {"other": 3}}, "at_the_core": {"ang_from_the_core's_middle": 3.0, "clean_site's_Voronoi_volume_percent_over_the_crystal's": 0.6, "nearest_atoms": "12 Ta at 2.76–3.24 Å", "ang_off_its_site": 0.12, "host_atoms_that_moved_over_0.3_bonds": 0, "Lowdin_charge_e": -0.57, "moment_added_to_the_cell_muB": 0.0, "atoms": ["Al 0.00 0.00 0.00", "Ta 2.62 -0.07 0.87", "Ta 1.26 2.30 -0.85", "Ta -0.14 -0.10 -2.81", "Ta -0.15 -0.06 2.81", "Ta -2.81 -0.06 -0.34", "Ta -1.47 -2.39 0.36", "Ta 1.14 -2.39 -1.32", "Ta -1.50 2.19 1.32", "Ta 1.16 -2.35 1.53", "Ta -1.46 2.19 -1.53", "Ta 2.54 -0.07 -1.98", "Ta 1.21 2.24 2.00", "Ta -1.55 -2.50 -2.50", "Ta -2.94 -0.08 2.53"]}, "in_the_perfect_crystal": {"nearest_atoms": "14 Ta at 2.85–3.27 Å", "ang_off_its_site": 0.0, "host_atoms_that_moved_over_0.3_bonds": 0, "Lowdin_charge_e": -0.57, "moment_added_to_the_cell_muB": 0.0, "atoms": ["Al 0.00 0.00 0.00", "Ta 0.00 0.00 2.85", "Ta 0.00 0.00 -2.85", "Ta 1.35 -2.33 -0.96", "Ta -1.35 2.33 0.96", "Ta -2.70 0.01 -0.96", "Ta 2.70 0.00 0.95", "Ta -1.36 -2.34 0.96", "Ta 1.36 2.34 -0.96", "Ta -1.33 -2.31 -1.88", "Ta 1.33 2.31 1.88", "Ta 1.33 -2.31 1.89", "Ta -1.33 2.31 -1.89", "Ta -2.67 0.00 1.89", "Ta 2.67 0.00 -1.89"]}}, "run_times": ["PBEsol relaxation of the host alone in the dipole's cell, with a search for lower electronic states, in our DFT code (405 atoms): 93 s on one H100.", "a search of a defect's sites and shapes, with the learned potential PET-MAD, 2 runs (216 to 405 atoms): 52 to 90 s each on 16 vCPUs (AMD EPYC, Intel Xeon).", "PBEsol relaxation of the defect in the dipole's cell, with a search for lower electronic states, in our DFT code, 5 runs (405 atoms): 80 to 98 s each on one H100.", "PBEsol single point of the host alone in the dipole's cell, on a finer mesh, in our DFT code (405 atoms): 29 s on one H200.", "PBEsol single point of the defect in the dipole's cell, on a finer mesh, in our DFT code (405 atoms): 29 s on one H100.", "r²SCAN single point of the defect in the dipole's cell, with a search for lower electronic states, in our DFT code (405 atoms): 122 s on one H100.", "r²SCAN single point of the host alone in the dipole's cell, with a search for lower electronic states, in our DFT code (405 atoms): 117 s on one H200.", "RPBE single point of the defect in the dipole's cell, with a search for lower electronic states, in our DFT code (405 atoms): 67 s on one H100.", "RPBE single point of the host alone in the dipole's cell, with a search for lower electronic states, in our DFT code (405 atoms): 63 s on one H200.", "PBEsol relaxation of the host alone in the perfect supercell, with a search for lower electronic states, in our DFT code (216 atoms): 680 s on 16 vCPUs (AMD EPYC).", "PBEsol relaxation of the defect in the perfect supercell, with a search for lower electronic states, in our DFT code (216 atoms): 28 s on one H100.", "PBEsol single point of the host alone in the perfect supercell, on a finer mesh, in our DFT code (216 atoms): 20 s on one H200.", "PBEsol single point of the defect in the perfect supercell, on a finer mesh, in our DFT code (216 atoms): 18 s on one H100.", "r²SCAN single point of the defect in the perfect supercell, with a search for lower electronic states, in our DFT code (216 atoms): 40 s on one H100.", "r²SCAN single point of the host alone in the perfect supercell, with a search for lower electronic states, in our DFT code (216 atoms): 1,587 s on 16 vCPUs (AMD EPYC).", "RPBE single point of the defect in the perfect supercell, with a search for lower electronic states, in our DFT code (216 atoms): 25 s on one H100.", "RPBE single point of the host alone in the perfect supercell, with a search for lower electronic states, in our DFT code (216 atoms): 688 s on 16 vCPUs (AMD EPYC)."]}